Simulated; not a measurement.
{"material": "Pnma NiSi(011) on C2/m GaTe(20-1)", "family": "metals on semiconductors and insulators", "design": {"substrate": "GaTe", "film": "NiSi", "fit": 1}, "method": "One abrupt interface between two stoichiometric slabs in vacuum, at 0 K, with the film strained to the substrate. Indices are on the axes of each space group's standard setting. Each crystal was relaxed beforehand in r²SCAN+rVV10 in VASP. The learned potential PET-MAD ranked its faces and endings, and with D3 chose the arrangement, and but for magnetic metals and some other magnets set the film's thinning and inner displacements and each slab's far face, which DFT holds as they are. r²SCAN+rVV10 in our DFT code (PAW, 480 eV, dipole correction) relaxed up to 6 Å on each side of the interface, and the same atoms of each slab alone, for up to three pairs of endings. The values are those of the pair with the highest work of separation less the cost of its two cuts, which is the potential's less what the bare slabs gain in DFT. Band edges are those of the unstrained bulk crystals in HSE06, plus any spin–orbit shift from r²SCAN in VASP, lined up by the atoms' potentials in each slab's middle, and followed to the interface along any field there.", "check_against_measurements": {"summary": "The barriers were compared with published measurements on 249 pairs, whatever face was measured and with a pair's two barriers related by its measured gap, and were 0.45 eV off for electrons and 0.53 for holes (root mean square), with the largest misses on wide gaps. Their differences between two substrates under one metal beat predicting none, though for electrons only narrowly without the gaps of over 5 eV, but those between two metals on one substrate didn't: they were 0.44 eV off against 0.38, though 70% of those measured at 0.2 eV or more had the right sign. The works were compared with those of 62 pairs, mostly from liquid drops on ceramics or glass and then raised by 28% (the median by which the solid metals' calculated surface energies exceed their liquids' measured surface tensions), and were 0.76 J/m² too high on average, most of all on nitrides, SiC and diamond, and their differences were worse than predicting none (1.04 against 0.54 J/m²). The dipole is unchecked. Where two metals' barriers were calculated to differ by 0.65 eV or more, the measured difference was typically a third of that, so a ranking of metals is the calculation's, and may not hold in real contacts. The 25 electron barriers that were calculated at 0.6 eV or less, with 1.5 eV or more for holes, were 0.5 eV too low on average. About a fifth of the library was added after this comparison: most of its magnets, ordered alloys and semimetals, every crystal of over 24 atoms, and those with Pr, Nd or a noble gas. Eleven electron barriers with those metals, seven of them Cr's, were then 0.77 eV off, or 0.43 without Cr on BN, which was 2.2 eV too low. Three more were stopped unfinished.", "properties": {"electron barrier": {"bar": "missed, with an error in a change of substrate of 0.63 eV, against a bar of 0.40 and 1.31 for predicting no change", "least_change_taken_as_resolved": "0.65 eV"}, "hole barrier": {"bar": "missed, with an error in a change of substrate of 0.80 eV, against a bar of 0.40 and 1.71 for predicting no change", "least_change_taken_as_resolved": "0.8 eV"}}, "failed": {"a barrier's change between two metals on one substrate": "an error of 0.44 eV, against a bar of 0.40 and 0.38 for predicting no change", "work of separation": "an error in a change of 1.04 J/m², against a bar of 0.45 and 0.54 for predicting no change"}}, "known_limit": "Against measurements of liquid metals on crystals with a gap, this method's works of separation did worse than predicting no change. They are those of ideal, clean faces, and can be many times the measured ones, above all on diamond, SiC and nitrides. Our DFT code often warns that a k-mesh, which is shifted off Γ, lacks the crystal's symmetry. For 107 bulk crystals with that warning, the HSE06 gaps were within 0.1 eV of VASP's. Its effect on the slabs is untested.", "warnings": ["Nothing tests how far the two crystals would react in time, or whether this interface could be grown. Other faces, endings or oxygen contents can give very different values."], "substrate": {"formula": "GaTe", "space_group": "C2/m", "lattice_lengths_A": [17.613, 4.071, 10.493], "face": "(20-1)", "cells_in_the_ending": 1, "outer_planes_before_relaxing": "Te, Te₂ at 0.8 Å, Ga₂ at 1.5 Å, Ga at 2.4 Å", "on_the_relaxed_bare_face": "each element's outermost atom lies at a depth of 0.0 Å for Te and 1.3 Å for Ga", "hse06_gap_eV": 1.65, "r2scan_rvv10_gap_without_spin_orbit_coupling_eV": 1.33, "spin_orbit_coupling_included": true, "bare_ionisation_energy_eV": 5.04, "bare_electron_affinity_eV": 3.39}, "film": {"formula": "NiSi", "space_group": "Pnma", "lattice_lengths_A": [5.109, 3.329, 5.567], "face": "(011)", "cells_in_the_ending": 1, "outer_planes_before_relaxing": "Si₂, Ni₂ at 0.8 Å, Ni₂ at 1.1 Å, Si₂ at 1.9 Å", "on_the_relaxed_bare_face": "each element's outermost atom lies at a depth of 0.0 Å for Si and 0.8 Å for Ni", "note": "The lattice lengths are the unstrained crystal's, and the bare levels the strained film's.", "bare_work_function_eV": 4.81}, "fit": "3 cells of NiSi(011) on 2 of GaTe(20-1), with [1-11] along [010], in 96.4 Å² and 192 atoms; the film is strained by +2.0% and −4.9% in the plane and +0.7% along its normal", "values": {"electron_barrier_eV": 0.7, "hole_barrier_eV": 0.95, "work_of_separation_J_per_m2": 0.45, "shortest_distance_across_A": 2.62, "interface_dipole_eV": 0.71}, "standard_errors": {}, "definitions": {"electron_barrier_eV": "The substrate's conduction edge less the Fermi level.", "hole_barrier_eV": "The Fermi level less the substrate's valence edge.", "work_of_separation_J_per_m2": "The energy to part the interface into two relaxed slabs, with the film still strained.", "shortest_distance_across_A": "The shortest distance between an atom of the substrate and one of the film.", "interface_dipole_eV": "How far joining raises the film's levels against the substrate's, from where a common vacuum level puts them."}, "search": ["the learned potential PET-MAD, with D3's dispersion, relaxed 32 placings, and has a work of separation of 0.45 J/m² for this one", "GaTe ends, before relaxing and in one cell of its face, in Te, Te₂ at 0.8 Å, Ga₂ at 1.5 Å, Ga at 2.4 Å", "NiSi ends, before relaxing and in one cell of its face, in Si₂, Ni₂ at 0.8 Å, Ni₂ at 1.1 Å, Si₂ at 1.9 Å"], "other_endings": [], "bonding": "shortest distance across 2.62 Å (Si–Te, the film's atom first); contacts within 1.17 times their covalent radii and 0.7 Å of both atoms' shortest: Si–Te 2.1 per nm² at 2.62–2.88 Å", "structure": {"cell_A": [[-8.142, 0.0, 0.0], [2.036, -11.842, 0.0], [0.0, 0.0, 50.4]], "symbols": "Te Te Te Ga Ga Ga Ga Ga Ga Te Te Te Te Te Te Ga Ga Ga Ga Ga Ga Te Te Te Te Te Te Ga Ga Ga Ga Ga Ga Te Te Te Te Te Te Ga Ga Ga Ga Ga Ga Te Te Te Te Te Te Ga Ga Ga Ga Ga Ga Te Te Te Te Te Te Ga Ga Ga Ga Ga Ga Te Te Te Si Si Ni Ni Ni Ni Si Si Si Si Ni Ni Ni Ni Si Si Si Si Ni Ni Ni Ni Si Si Si Si Ni Ni Ni Ni Si Si Si Si Ni Ni Ni Ni Si Si Si Si Ni Ni Ni Ni Si Si Si Si Ni Ni Ni Ni Si Si Si Si Ni Ni Ni Ni Si Si Si Si Ni Ni Ni Ni Si Si Si Si Ni Ni Ni Ni Si Si Si Si Ni Ni Ni Ni Si Si Si Si Ni Ni Ni Ni Si Si Si Si Ni Ni Ni Ni Si Si Si Si Ni Ni Ni Ni Si Si Si Si Ni Ni Ni Ni Si Si", "substrate_atoms": 72, "positions_from_the_learned_potential_A": [[-6.11, -2.72, 7.25], [-6.11, -10.89, 7.98], [-0.0, -6.37, 8.08], [-0.0, -1.63, 8.6], [-6.11, -4.82, 8.86], [-0.01, -10.27, 9.6], [-0.0, -7.94, 10.27], [0.0, -1.55, 11.02], [-6.11, -4.72, 11.28], [-6.11, -0.01, 11.78], [-6.11, -7.31, 11.9], [-0.0, -3.64, 12.64], [-6.11, -10.0, 14.79], [-0.0, -6.33, 15.52], [-6.11, -1.79, 15.64], [-0.0, -8.92, 16.13], [0.0, -0.24, 16.42], [-6.11, -5.72, 17.15], [-6.11, -3.38, 17.81], [-0.0, -8.85, 18.55], [0.0, -0.17, 18.84], [-6.11, -7.3, 19.33], [-0.0, -2.76, 19.44], [-0.0, -10.94, 20.18], [0.0, -5.45, 22.33], [-6.11, -1.78, 23.07], [-6.12, -9.17, 23.12], [-6.11, -4.37, 23.69], [0.02, -7.59, 23.88], [0.01, -1.21, 24.73], [-6.1, -10.71, 25.37], [-6.12, -4.27, 26.11], [0.1, -7.54, 26.3], [0.02, -2.71, 26.98], [0.02, -10.09, 27.05], [-6.12, -6.39, 27.73], [-2.04, -2.72, 7.25], [-2.04, -10.89, 7.98], [-4.07, -6.37, 8.08], [-4.07, -1.63, 8.6], [-2.04, -4.82, 8.86], [-4.08, -10.27, 9.6], [-4.07, -7.94, 10.27], [-4.07, -1.55, 11.02], [-2.04, -4.72, 11.28], [-2.04, -0.01, 11.78], [-2.04, -7.31, 11.9], [-4.07, -3.64, 12.64], [-2.04, -10.0, 14.79], [-4.07, -6.33, 15.52], [-2.04, -1.79, 15.64], [-4.07, -8.92, 16.13], [-4.07, -0.24, 16.42], [-2.04, -5.72, 17.15], [-2.04, -3.38, 17.81], [-4.07, -8.85, 18.55], [-4.07, -0.17, 18.84], [-2.04, -7.3, 19.33], [-4.07, -2.76, 19.44], [-4.07, -10.94, 20.18], [-4.07, -5.45, 22.33], [-2.04, -1.78, 23.07], [-2.02, -9.13, 23.14], [-2.04, -4.37, 23.67], [-4.09, -7.6, 23.86], [-4.08, -1.19, 24.71], [-2.02, -10.68, 25.36], [-2.02, -4.13, 26.08], [-4.19, -7.56, 26.27], [-4.1, -2.71, 26.94], [-4.05, -10.11, 27.05], [-2.05, -6.41, 27.43], [-2.84, -4.75, 43.15], [-1.04, -2.17, 43.15], [-3.72, -6.65, 42.43], [0.32, -6.61, 42.39], [-0.92, -4.2, 42.07], [-4.88, -4.34, 42.11], [-1.71, -6.18, 41.39], [-6.98, -4.73, 41.38], [-4.11, -5.75, 40.41], [-2.21, -3.23, 40.39], [-0.15, -3.75, 39.6], [-0.9, -7.6, 39.61], [-2.13, -5.29, 39.26], [-1.41, -1.39, 39.26], [-2.96, -7.2, 38.45], [-0.08, -5.79, 38.44], [-0.66, -2.89, 37.56], [-3.53, -4.31, 37.56], [-1.48, -4.82, 36.76], [-5.6, -4.76, 36.76], [-3.44, -6.37, 36.39], [-2.71, -2.49, 36.39], [0.49, -4.35, 35.58], [-1.39, -6.87, 35.58], [-1.97, -3.98, 34.69], [-4.84, -5.39, 34.7], [-2.8, -5.9, 33.87], [-6.9, -5.86, 33.88], [-0.02, -3.49, 33.53], [-4.02, -3.57, 33.53], [-0.81, -5.44, 32.8], [-2.7, -7.97, 32.77], [-3.19, -4.98, 31.75], [-1.3, -2.46, 31.75], [-7.36, -3.01, 31.04], [-0.01, -6.84, 31.1], [-1.16, -4.51, 30.79], [-5.22, -4.53, 30.78], [-2.01, -6.43, 30.07], [-7.27, -5.07, 30.03], [0.56, -8.7, 43.15], [-5.79, -6.12, 43.15], [-0.33, -10.6, 42.43], [-4.43, -10.56, 42.39], [-5.67, -8.15, 42.07], [-1.48, -8.29, 42.11], [1.68, -10.13, 41.39], [-3.58, -8.68, 41.38], [-0.72, -9.7, 40.41], [1.18, -7.17, 40.39], [-4.9, -7.69, 39.6], [-5.65, -11.55, 39.61], [1.26, -9.23, 39.26], [-6.16, -5.33, 39.26], [0.44, -11.15, 38.45], [-4.83, -9.74, 38.44], [-5.41, -6.84, 37.56], [-0.14, -8.26, 37.56], [-6.23, -8.77, 36.76], [-2.21, -8.7, 36.76], [-0.05, -10.31, 36.39], [0.68, -6.43, 36.39], [-4.26, -8.29, 35.58], [-6.14, -10.82, 35.58], [-6.71, -7.94, 34.69], [-1.44, -9.35, 34.7], [0.61, -9.85, 33.87], [-3.51, -9.8, 33.89], [-4.76, -7.44, 33.54], [-0.62, -7.54, 33.54], [-5.55, -9.38, 32.74], [-1.34, -0.06, 32.73], [0.23, -8.95, 31.76], [-6.04, -6.43, 31.77], [-3.96, -6.96, 31.07], [-4.77, -10.77, 31.05], [-5.91, -8.46, 30.7], [-1.81, -8.52, 30.79], [1.34, -10.35, 29.97], [-3.83, -9.0, 30.0], [-6.23, -0.8, 43.15], [-2.4, -10.07, 43.15], [-7.12, -2.7, 42.43], [-3.07, -2.67, 42.39], [-4.31, -0.26, 42.07], [-0.13, -0.39, 42.11], [-5.11, -2.23, 41.39], [-2.23, -0.79, 41.38], [-7.51, -1.8, 40.41], [-3.57, -11.12, 40.39], [-1.51, -11.64, 39.6], [-4.29, -3.66, 39.61], [-5.52, -1.34, 39.26], [-2.77, -9.28, 39.26], [-6.35, -3.25, 38.45], [-3.47, -1.84, 38.44], [-2.01, -10.79, 37.56], [-6.92, -0.36, 37.56], [-4.87, -0.87, 36.76], [-0.85, -0.81, 36.76], [-6.84, -2.42, 36.39], [-4.07, -10.38, 36.39], [-2.9, -0.4, 35.58], [-4.78, -2.93, 35.58], [-5.35, -0.04, 34.69], [-0.09, -1.44, 34.7], [-6.18, -1.95, 33.87], [-2.14, -1.9, 33.87], [-1.36, -11.39, 33.54], [-5.37, -11.47, 33.54], [-4.2, -1.48, 32.74], [-6.11, -4.0, 32.76], [-6.59, -1.03, 31.75], [-2.67, -10.39, 31.78], [-0.59, -10.91, 31.07], [-3.4, -2.87, 31.05], [-4.56, -0.56, 30.73], [-0.48, -0.6, 30.72], [-5.43, -2.45, 29.99], [-2.51, -1.1, 29.94]], "relaxed_positions_A": [[-6.11, -2.72, 7.25], [-6.11, -10.89, 7.98], [-0.0, -6.37, 8.08], [-0.0, -1.63, 8.6], [-6.11, -4.82, 8.86], [-0.01, -10.27, 9.6], [-0.0, -7.94, 10.27], [0.0, -1.55, 11.02], [-6.11, -4.72, 11.28], [-6.11, -0.01, 11.78], [-6.11, -7.31, 11.9], [0.0, -3.64, 12.64], [-6.11, -10.0, 14.79], [0.0, -6.33, 15.52], [-6.11, -1.79, 15.64], [0.0, -8.92, 16.13], [0.0, -0.24, 16.42], [-6.11, -5.72, 17.15], [-6.11, -3.38, 17.81], [0.0, -8.85, 18.55], [0.0, -0.17, 18.84], [-6.11, -7.3, 19.33], [0.0, -2.76, 19.44], [0.0, -10.94, 20.18], [0.0, -5.45, 22.33], [-6.11, -1.78, 23.07], [-6.14, -9.18, 23.14], [-6.11, -4.38, 23.7], [0.01, -7.58, 23.9], [0.0, -1.21, 24.72], [-6.12, -10.72, 25.39], [-6.13, -4.29, 26.13], [0.09, -7.56, 26.33], [0.02, -2.71, 26.98], [0.01, -10.11, 27.08], [-6.13, -6.41, 27.77], [-2.04, -2.72, 7.25], [-2.04, -10.89, 7.98], [-4.07, -6.37, 8.08], [-4.07, -1.63, 8.6], [-2.04, -4.82, 8.86], [-4.08, -10.27, 9.6], [-4.07, -7.94, 10.27], [-4.07, -1.55, 11.02], [-2.04, -4.72, 11.28], [-2.04, -0.01, 11.78], [-2.04, -7.31, 11.9], [-4.07, -3.64, 12.64], [-2.04, -10.0, 14.79], [-4.07, -6.33, 15.52], [-2.04, -1.79, 15.64], [-4.07, -8.92, 16.13], [-4.07, -0.24, 16.42], [-2.04, -5.72, 17.15], [-2.04, -3.38, 17.81], [-4.07, -8.85, 18.55], [-4.07, -0.17, 18.84], [-2.04, -7.3, 19.33], [-4.07, -2.76, 19.44], [-4.07, -10.94, 20.18], [-4.07, -5.45, 22.33], [-2.04, -1.78, 23.07], [-2.03, -9.14, 23.17], [-2.03, -4.37, 23.67], [-4.1, -7.61, 23.84], [-4.08, -1.18, 24.71], [-2.02, -10.69, 25.38], [-2.04, -4.13, 26.08], [-4.24, -7.58, 26.26], [-4.11, -2.7, 26.95], [-4.07, -10.11, 27.06], [-2.09, -6.43, 27.41], [-2.88, -4.8, 43.17], [-1.08, -2.22, 43.16], [-3.76, -6.7, 42.44], [0.28, -6.66, 42.41], [-0.96, -4.25, 42.09], [-4.92, -4.39, 42.12], [-1.75, -6.23, 41.41], [-7.02, -4.78, 41.4], [-4.15, -5.8, 40.42], [-2.25, -3.27, 40.41], [-0.2, -3.79, 39.62], [-0.94, -7.65, 39.63], [-2.17, -5.33, 39.28], [-1.45, -1.43, 39.28], [-3.0, -7.25, 38.47], [-0.12, -5.84, 38.46], [-0.7, -2.94, 37.58], [-3.57, -4.36, 37.58], [-1.52, -4.87, 36.77], [-5.64, -4.8, 36.77], [-3.48, -6.41, 36.41], [-2.75, -2.53, 36.4], [0.45, -4.39, 35.6], [-1.43, -6.92, 35.6], [-1.99, -4.01, 34.7], [-4.84, -5.42, 34.71], [-2.8, -5.93, 33.86], [-6.91, -5.87, 33.88], [-0.04, -3.51, 33.54], [-4.03, -3.61, 33.54], [-0.81, -5.47, 32.78], [-2.73, -7.98, 32.77], [-3.17, -4.96, 31.73], [-1.29, -2.44, 31.75], [-7.35, -2.98, 31.04], [0.02, -6.82, 31.05], [-1.13, -4.49, 30.79], [-5.2, -4.47, 30.82], [-1.98, -6.42, 30.02], [-7.23, -5.01, 30.03], [0.52, -8.75, 43.17], [-5.83, -6.16, 43.16], [-0.37, -10.64, 42.44], [-4.47, -10.61, 42.41], [-5.71, -8.2, 42.09], [-1.52, -8.33, 42.12], [1.64, -10.18, 41.41], [-3.62, -8.73, 41.4], [-0.76, -9.74, 40.42], [1.14, -7.22, 40.41], [-4.94, -7.74, 39.62], [-5.69, -11.6, 39.63], [1.22, -9.28, 39.28], [-6.2, -5.38, 39.28], [0.4, -11.2, 38.47], [-4.87, -9.78, 38.46], [-5.45, -6.89, 37.58], [-0.18, -8.3, 37.58], [-6.27, -8.81, 36.77], [-2.25, -8.75, 36.77], [-0.09, -10.36, 36.41], [0.64, -6.48, 36.4], [-4.3, -8.34, 35.6], [-6.18, -10.87, 35.6], [-6.73, -7.95, 34.7], [-1.45, -9.37, 34.7], [0.6, -9.88, 33.87], [-3.52, -9.82, 33.88], [-4.78, -7.47, 33.53], [-0.63, -7.56, 33.53], [-5.55, -9.43, 32.74], [-1.37, -0.07, 32.75], [0.26, -8.94, 31.73], [-6.03, -6.4, 31.75], [-3.95, -6.94, 31.04], [-4.71, -10.78, 31.03], [-5.86, -8.45, 30.75], [-1.78, -8.47, 30.83], [1.42, -10.33, 29.94], [-3.8, -8.97, 29.98], [-6.27, -0.85, 43.17], [-2.44, -10.11, 43.16], [-7.16, -2.75, 42.44], [-3.11, -2.71, 42.41], [-4.35, -0.3, 42.09], [-0.17, -0.44, 42.12], [-5.15, -2.28, 41.41], [-2.27, -0.83, 41.4], [-7.55, -1.85, 40.42], [-3.61, -11.17, 40.41], [-1.55, -11.69, 39.62], [-4.34, -3.7, 39.63], [-5.56, -1.38, 39.28], [-2.81, -9.33, 39.28], [-6.39, -3.3, 38.47], [-3.51, -1.89, 38.46], [-2.06, -10.84, 37.58], [-6.96, -0.41, 37.58], [-4.91, -0.92, 36.77], [-0.89, -0.86, 36.77], [-6.88, -2.46, 36.41], [-4.11, -10.43, 36.4], [-2.94, -0.45, 35.6], [-4.82, -2.97, 35.6], [-5.37, -0.05, 34.7], [-0.1, -1.47, 34.71], [-6.19, -1.97, 33.89], [-2.16, -1.92, 33.88], [-1.38, -11.41, 33.54], [-5.39, -11.5, 33.53], [-4.2, -1.53, 32.76], [-6.13, -4.0, 32.77], [-6.55, -1.04, 31.75], [-2.62, -10.37, 31.75], [-0.54, -10.9, 31.04], [-3.37, -2.86, 31.04], [-4.51, -0.56, 30.78], [-0.45, -0.56, 30.78], [-5.38, -2.42, 29.93], [-2.47, -1.08, 29.9]], "largest_force_eV_per_A": 0.013}, "run_times": ["structure search with the learned potential PET-MAD and D3 (192 atoms): 265 s on 16 vCPUs (Intel Xeon).", "r²SCAN+rVV10 potentials and edges of a bulk crystal in our DFT code (12 atoms): 12 s on 16 vCPUs (Intel Xeon).", "HSE06 band edges of a bulk crystal in our DFT code (12 atoms): 23 s on 16 vCPUs (Intel Xeon).", "r²SCAN+rVV10 relaxation of a slab in our DFT code, 3 runs (72 to 192 atoms): 58 to 772 s each on 16 vCPUs (AMD EPYC).", "r²SCAN+rVV10 single point of a slab in our DFT code (192 atoms): 579 s on 60 vCPUs (Intel Xeon).", "r²SCAN+rVV10 single point of a slab in our DFT code, 2 runs (72 to 120 atoms): 106 to 246 s each on 16 vCPUs (AMD EPYC)."]}